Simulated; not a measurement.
{"material": "Fm-3m K₂Pt(111) on P-3m1 Rb₂PtC₂(11-20)", "family": "junctions of semiconductors and insulators", "design": {"substrate": "Rb2PtC2", "film": "K2Pt", "fit": 1}, "method": "One abrupt interface between two stoichiometric slabs in vacuum, at 0 K, with the film strained to the substrate. Indices are on the axes of each space group's standard setting. Each crystal was relaxed beforehand in r²SCAN+rVV10 in VASP. The learned potential PET-MAD ranked its faces and endings, and with D3 chose the arrangement, and but for magnetic metals and some other magnets set the film's thinning and inner displacements and each slab's far face, which DFT holds as they are. r²SCAN+rVV10 in our DFT code (PAW, 480 eV, dipole correction) relaxed up to 6 Å on each side of the interface, and the same atoms of each slab alone, for up to three pairs of endings. The values are those of the pair with the highest work of separation less the cost of its two cuts, which is the potential's less what the bare slabs gain in DFT. Band edges are those of the unstrained bulk crystals in HSE06, plus any spin–orbit shift from r²SCAN in VASP, lined up by the atoms' potentials in each slab's middle, and followed to the interface along any field there.", "check_against_measurements": {"summary": "The valence offsets were compared with published measurements on 103 pairs, whatever face was measured, and the conduction offsets on 40, many of them derived from measured gaps. They were 0.91 and 0.93 eV off (root mean square). Half of the valence offsets were within 0.38 eV, but 19 missed by over 1 eV, and the worst by 3.9 eV. Sorted afterwards, those with a face that is said to be made neutral by a partly filled plane, or with a warning of a field, did no better than predicting no change, and those with a gap of over 6 eV were about 1.2 eV off. The work and the dipole are unchecked. About a fifth of the library was added after this comparison: most of its magnets, ordered alloys and semimetals, every crystal of over 24 atoms, and those with Pr, Nd or a noble gas.", "properties": {"valence offset": {"bar": "missed, with a mean error in a change of 0.92 eV, against a bar of 0.35 and 1.76 for predicting no change", "least_change_taken_as_resolved": "0.95 eV"}, "conduction offset": {"bar": "missed, with a mean error in a change of 0.70 eV, against a bar of 0.35 and 1.42 for predicting no change", "least_change_taken_as_resolved": "0.95 eV"}}}, "known_limit": "Our DFT code often warns that a k-mesh, which is shifted off Γ, lacks the crystal's symmetry. For 107 bulk crystals with that warning, the HSE06 gaps were within 0.1 eV of VASP's. Its effect on the slabs is untested.", "warnings": ["Nothing tests how far the two crystals would react in time, or whether this interface could be grown. Other faces, endings or oxygen contents can give very different values."], "substrate": {"formula": "Rb2PtC2", "space_group": "P-3m1", "lattice_lengths_A": [5.352, 5.352, 5.191], "face": "(11-20)", "cells_in_the_ending": 1, "outer_planes_before_relaxing": "Rb₂PtC₂, Rb₂PtC₂ at 2.7 Å", "on_the_relaxed_bare_face": "each element's outermost atom lies at a depth of 0.0 Å for Rb, 0.2 Å for C and 0.2 Å for Pt", "hse06_gap_eV": 1.49, "r2scan_rvv10_gap_without_spin_orbit_coupling_eV": 1.19, "spin_orbit_coupling_included": true, "bare_ionisation_energy_eV": 3.01, "bare_electron_affinity_eV": 1.52}, "film": {"formula": "K2Pt", "space_group": "Fm-3m", "lattice_lengths_A": [7.495, 7.495, 7.495], "face": "(111)", "cells_in_the_ending": 1, "outer_planes_before_relaxing": "K, Pt at 1.1 Å, K at 2.2 Å", "on_the_relaxed_bare_face": "each element's outermost atom lies at a depth of 0.0 Å for K and 1.1 Å for Pt", "note": "The lattice lengths are the unstrained crystal's, and the bare levels the strained film's.", "hse06_gap_eV": 1.82, "r2scan_rvv10_gap_without_spin_orbit_coupling_eV": 1.55, "spin_orbit_coupling_included": true, "bare_ionisation_energy_eV": 3.0, "bare_electron_affinity_eV": 1.17}, "fit": "2 cells of K₂Pt(111) on 1 of Rb₂PtC₂(11-20), with [10-1] along [0001], in 48.1 Å² and 81 atoms; the film is strained by +1.0% and −2.1% in the plane and +0.7% along its normal", "values": {"valence_offset_eV": -0.21, "conduction_offset_eV": 0.13, "work_of_separation_J_per_m2": 0.49, "shortest_distance_across_A": 3.03, "interface_dipole_eV": -0.23, "alignment": "between types I and II, as the two conduction edges are nearly level"}, "standard_errors": {}, "definitions": {"valence_offset_eV": "The film's valence edge less the substrate's.", "conduction_offset_eV": "The film's conduction edge less the substrate's.", "work_of_separation_J_per_m2": "The energy to part the interface into two relaxed slabs, with the film still strained.", "shortest_distance_across_A": "The shortest distance between an atom of the substrate and one of the film.", "interface_dipole_eV": "How far joining raises the film's levels against the substrate's, from where a common vacuum level puts them."}, "search": ["the learned potential PET-MAD, with D3's dispersion, relaxed 32 placings, and has a work of separation of 0.50 J/m² for this one", "Rb₂PtC₂ ends, before relaxing and in one cell of its face, in Rb₂PtC₂, Rb₂PtC₂ at 2.7 Å", "K₂Pt ends, before relaxing and in one cell of its face, in K, Pt at 1.1 Å, K at 2.2 Å"], "other_endings": [], "bonding": "shortest distance across 3.03 Å (K–C, the film's atom first); contacts within 1.17 times their covalent radii and 0.7 Å of both atoms' shortest: K–C 4.2 per nm² at 3.03–3.14 Å, Pt–Rb 4.2 per nm² at 3.24–4.16 Å, K–Pt 4.2 per nm² at 3.27–3.35 Å, K–Rb 6.2 per nm² at 3.52–3.71 Å", "structure": {"cell_A": [[5.191, 0.0, 0.0], [0.0, 9.27, 0.0], [0.0, 0.0, 61.44]], "symbols": "Rb Rb Pt C C Rb Rb Pt C C Rb Rb Pt C C Rb Rb Pt C C Rb Rb Pt C C Rb Rb Pt C C Rb Rb Pt C C Rb Rb Pt C C Rb Rb Pt C C K Pt K K Pt K K Pt K K Pt K K Pt K K Pt K K Pt K K Pt K K Pt K K Pt K K Pt K K Pt K", "substrate_atoms": 45, "positions_from_the_learned_potential_A": [[3.57, 6.46, 6.84], [1.69, 2.85, 6.84], [0.03, 0.02, 7.13], [3.25, 0.05, 7.14], [1.99, 9.26, 7.14], [3.75, 1.61, 9.66], [1.46, 7.68, 9.65], [0.02, 4.64, 9.37], [3.25, 4.66, 9.4], [1.99, 4.63, 9.4], [3.72, 6.18, 12.2], [1.47, 3.09, 12.2], [0.0, 0.0, 12.2], [3.23, 0.0, 12.2], [1.96, 0.0, 12.2], [3.72, 1.54, 14.88], [1.47, 7.72, 14.88], [0.0, 4.63, 14.88], [3.23, 4.63, 14.88], [1.96, 4.63, 14.88], [3.72, 6.18, 17.56], [1.47, 3.09, 17.56], [0.0, 0.0, 17.56], [3.23, 0.0, 17.56], [1.96, 0.0, 17.56], [3.72, 1.54, 20.23], [1.47, 7.72, 20.23], [0.0, 4.63, 20.23], [3.23, 4.63, 20.23], [1.96, 4.63, 20.23], [3.72, 6.18, 22.91], [1.47, 3.09, 22.91], [0.0, 0.0, 22.91], [3.23, 0.0, 22.91], [1.96, 0.0, 22.91], [3.69, 1.53, 25.52], [1.46, 7.68, 25.5], [5.14, 4.62, 25.59], [3.18, 4.62, 25.59], [1.92, 4.62, 25.59], [3.67, 6.17, 28.26], [1.37, 2.93, 28.13], [5.17, 9.18, 28.11], [3.2, 9.19, 28.11], [1.94, 9.17, 28.13], [1.19, 3.61, 54.6], [3.78, 2.06, 53.42], [1.19, 0.5, 52.33], [3.77, 2.08, 50.18], [1.17, 0.52, 49.09], [1.17, 3.59, 48.0], [1.17, 0.53, 45.84], [1.17, 3.61, 44.74], [3.77, 2.05, 43.64], [1.17, 3.62, 41.48], [3.77, 2.07, 40.38], [1.17, 0.5, 39.28], [3.77, 2.08, 37.12], [1.17, 0.52, 36.02], [1.18, 3.65, 34.85], [1.17, 0.64, 32.87], [1.18, 3.71, 31.33], [3.76, 1.65, 30.51], [3.78, 8.25, 54.6], [1.18, 6.69, 53.42], [3.78, 5.14, 52.33], [1.18, 6.71, 50.18], [3.77, 5.16, 49.09], [3.77, 8.23, 48.0], [3.77, 5.17, 45.84], [3.77, 8.25, 44.74], [1.17, 6.68, 43.64], [3.77, 8.26, 41.48], [1.17, 6.7, 40.38], [3.77, 5.14, 39.28], [1.17, 6.71, 37.12], [3.77, 5.16, 36.02], [3.78, 8.2, 35.04], [3.78, 5.1, 32.64], [3.78, 8.17, 31.96], [1.19, 7.26, 30.54]], "relaxed_positions_A": [[3.57, 6.46, 6.84], [1.69, 2.85, 6.84], [0.03, 0.02, 7.13], [3.25, 0.05, 7.14], [1.99, 9.26, 7.14], [3.75, 1.61, 9.66], [1.46, 7.68, 9.65], [0.02, 4.64, 9.37], [3.25, 4.66, 9.4], [1.99, 4.63, 9.4], [3.72, 6.18, 12.2], [1.47, 3.09, 12.2], [0.0, 0.0, 12.2], [3.23, 0.0, 12.2], [1.96, 0.0, 12.2], [3.72, 1.54, 14.88], [1.47, 7.72, 14.88], [0.0, 4.63, 14.88], [3.23, 4.63, 14.88], [1.96, 4.63, 14.88], [3.72, 6.18, 17.56], [1.47, 3.09, 17.56], [0.0, 0.0, 17.56], [3.23, 0.0, 17.56], [1.96, 0.0, 17.56], [3.72, 1.54, 20.23], [1.47, 7.72, 20.23], [0.0, 4.63, 20.23], [3.23, 4.63, 20.23], [1.96, 4.63, 20.23], [3.72, 6.18, 22.91], [1.47, 3.09, 22.91], [0.0, 0.0, 22.91], [3.23, 0.0, 22.91], [1.96, 0.0, 22.91], [3.67, 1.51, 25.54], [1.48, 7.67, 25.52], [5.13, 4.61, 25.63], [3.17, 4.62, 25.63], [1.9, 4.61, 25.63], [3.68, 6.12, 28.39], [1.37, 2.89, 28.16], [5.12, 9.14, 28.12], [3.16, 9.15, 28.12], [1.89, 9.14, 28.14], [1.2, 3.64, 54.63], [3.8, 2.09, 53.44], [1.2, 0.53, 52.35], [3.79, 2.11, 50.21], [1.19, 0.55, 49.12], [1.19, 3.62, 48.02], [1.19, 0.56, 45.86], [1.19, 3.64, 44.76], [3.79, 2.08, 43.67], [1.19, 3.65, 41.51], [3.79, 2.1, 40.4], [1.19, 0.54, 39.31], [3.79, 2.11, 37.15], [1.19, 0.55, 36.05], [1.19, 3.69, 34.89], [1.2, 0.67, 32.89], [1.2, 3.78, 31.27], [3.77, 1.65, 30.51], [3.8, 8.28, 54.63], [1.2, 6.73, 53.44], [3.8, 5.17, 52.35], [1.19, 6.75, 50.21], [3.79, 5.19, 49.12], [3.79, 8.26, 48.02], [3.79, 5.2, 45.86], [3.79, 8.28, 44.76], [1.19, 6.71, 43.67], [3.79, 8.29, 41.51], [1.19, 6.73, 40.4], [3.79, 5.17, 39.31], [1.19, 6.74, 37.15], [3.79, 5.19, 36.05], [3.79, 8.22, 35.06], [3.8, 5.15, 32.67], [3.82, 8.21, 31.98], [1.22, 7.3, 30.6]], "largest_force_eV_per_A": 0.029}, "run_times": ["structure search with the learned potential PET-MAD and D3 (81 atoms): 266 s on 16 vCPUs (AMD EPYC).", "r²SCAN+rVV10 potentials and edges of a bulk crystal in our DFT code, 2 runs (3 to 5 atoms): 4 to 7 s each on 16 vCPUs (AMD EPYC).", "HSE06 band edges of a bulk crystal in our DFT code, 2 runs (3 to 5 atoms): 6 to 7 s each on 16 vCPUs (AMD EPYC).", "r²SCAN+rVV10 relaxation of a slab in our DFT code, 3 runs (36 to 81 atoms): 49 to 206 s each on 16 vCPUs (AMD EPYC, Intel Xeon).", "r²SCAN+rVV10 single point of a slab in our DFT code, 3 runs (36 to 81 atoms): 35 to 83 s each on 16 vCPUs (Intel Xeon)."]}